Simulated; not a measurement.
{"series": "Wet etching by H₂O₂ with HF, as an oxidant, with 3 further water molecules: Si–GeH₃, with H or GeH₃ on the centre", "what_changes": "the number of GeH₃ groups on the centre", "about": "These values are gathered from the members' own records, and the series may have further members that aren't given here. A pair of members is compared in the methods that have both. The methods disagree on it if two put it in opposite orders, each by more than any stated margin, and it's otherwise too close to tell if one is within that margin. Signs are counted likewise. A percentage is null where the mean size is within the margin. Agreement between methods doesn't show that they're right.", "quantities": [{"quantity": "the free-energy barrier at 25 °C, in kJ/mol, as the largest rise from the separate reactants, their complex or an intermediate", "methods_and_checks": ["Each cluster is a free molecule, whose name gives the bond that breaks after a dash, or as atoms 1 and 2 of its SMILES, and one step's rate isn't a film's etch rate. The functionals' values are def2-TZVPD single points by PySCF 2.15.1, in SMD water unless another continuum is named, on B3LYP-D4's structures, which a learned potential proposed, and with B3LYP-D4's vibrations. Any CCSD(T) is Psi4 1.11's DLPNO, with MP2's correction to the basis limit and ωB97M-V's solvation. The separate reactants are the cluster alone, and the etchant with its waters, each at 1 mol/L but for water, which is pure. Every method's barrier is along the path whose top is the lowest found by ωB97M-V, though it may start from a minimum beside that path, and every method's highest free energy is on that same path, which needn't be the lowest by the other methods. These calculations missed their check against measurements. ωB97M-V's barriers are 13 kJ/mol (17%) off on average for molecules in water, and order 49 of 53 clearly different pairs rightly, but its differences are about as far off as the measured ones are large. Against films' etch rates it's 27 kJ/mol (30%) off for Si, Ge and their compounds, and 44 (54%) too low for metals' oxides. It orders only 24 of 35 clear pairs of films rightly, and wrongly makes nitride faster than silica in dilute HF, and Ge slower than Si in H₂O₂.", "In our oxidations by peroxides, ωB97M-V is on average 14 kJ/mol (about 12% of the barrier) above CCSD(T) at 100 highest saddles whose O–O is over 1.7 Å, by up to 49, but on average level with it at 292 shorter ones. So a barrier with a long O–O is probably too high, and its choice between two mechanisms with unlike O–O lengths is unreliable.", "The products' complex is the lowest oxidised form that was found, which may lie further steps beyond the last saddle.", "The etchant's parts start together, and the cost of bringing them together from a dilute bath is left out."], "members": [{"member": "SiH₃–GeH₃", "note": "Oxidation in several steps. Its zero leaves out the coming together of HF and H₂O₂ from a dilute bath, whose free energy is +10 kJ/mol by ωB97M-V at 1 mol/L, from three waters round each.", "ωB97M-V": 130.7, "PBE0-D3(BJ)": 116.1, "r²SCAN-D4": 90.7, "LC-ωPBE-D3(BJ)": 147.6, "ωB97M-V in C-PCM": 138.8}, {"member": "SiH₂(GeH₃)–GeH₃", "note": "Oxidation in one step. Its zero leaves out the coming together of HF and H₂O₂ from a dilute bath, whose free energy is +10 kJ/mol by ωB97M-V at 1 mol/L, from three waters round each.", "ωB97M-V": 133.3, "PBE0-D3(BJ)": 113.7, "r²SCAN-D4": 81.1, "LC-ωPBE-D3(BJ)": 153.3, "ωB97M-V in C-PCM": 140.2}, {"member": "SiH(GeH₃)₂–GeH₃", "note": "Oxidation in several steps. Its zero leaves out the coming together of HF and H₂O₂ from a dilute bath, whose free energy is +10 kJ/mol by ωB97M-V at 1 mol/L, from three waters round each.", "ωB97M-V": 138.2, "PBE0-D3(BJ)": 122.1, "LC-ωPBE-D3(BJ)": 159.1, "ωB97M-V in C-PCM": 149.9}, {"member": "Si(GeH₃)₃–GeH₃", "note": "Oxidation in one step. Its zero leaves out the coming together of HF and H₂O₂ from a dilute bath, whose free energy is +10 kJ/mol by ωB97M-V at 1 mol/L, from three waters round each.", "ωB97M-V": 148.0, "PBE0-D3(BJ)": 134.5, "r²SCAN-D4": 100.1, "LC-ωPBE-D3(BJ)": 172.2, "ωB97M-V in C-PCM": 156.3}]}, {"quantity": "the path's highest free energy above the separate reactants at 25 °C, in kJ/mol", "methods_and_checks": ["Each cluster is a free molecule, whose name gives the bond that breaks after a dash, or as atoms 1 and 2 of its SMILES, and one step's rate isn't a film's etch rate. The functionals' values are def2-TZVPD single points by PySCF 2.15.1, in SMD water unless another continuum is named, on B3LYP-D4's structures, which a learned potential proposed, and with B3LYP-D4's vibrations. Any CCSD(T) is Psi4 1.11's DLPNO, with MP2's correction to the basis limit and ωB97M-V's solvation. The separate reactants are the cluster alone, and the etchant with its waters, each at 1 mol/L but for water, which is pure. Every method's barrier is along the path whose top is the lowest found by ωB97M-V, though it may start from a minimum beside that path, and every method's highest free energy is on that same path, which needn't be the lowest by the other methods. These calculations missed their check against measurements. ωB97M-V's barriers are 13 kJ/mol (17%) off on average for molecules in water, and order 49 of 53 clearly different pairs rightly, but its differences are about as far off as the measured ones are large. Against films' etch rates it's 27 kJ/mol (30%) off for Si, Ge and their compounds, and 44 (54%) too low for metals' oxides. It orders only 24 of 35 clear pairs of films rightly, and wrongly makes nitride faster than silica in dilute HF, and Ge slower than Si in H₂O₂.", "In our oxidations by peroxides, ωB97M-V is on average 14 kJ/mol (about 12% of the barrier) above CCSD(T) at 100 highest saddles whose O–O is over 1.7 Å, by up to 49, but on average level with it at 292 shorter ones. So a barrier with a long O–O is probably too high, and its choice between two mechanisms with unlike O–O lengths is unreliable.", "The products' complex is the lowest oxidised form that was found, which may lie further steps beyond the last saddle.", "The etchant's parts start together, and the cost of bringing them together from a dilute bath is left out."], "members": [{"member": "SiH₃–GeH₃", "ωB97M-V": 130.7, "PBE0-D3(BJ)": 116.1, "r²SCAN-D4": 90.7, "LC-ωPBE-D3(BJ)": 147.6, "ωB97M-V in C-PCM": 138.8}, {"member": "SiH₂(GeH₃)–GeH₃", "ωB97M-V": 133.3, "PBE0-D3(BJ)": 113.7, "r²SCAN-D4": 81.1, "LC-ωPBE-D3(BJ)": 153.3, "ωB97M-V in C-PCM": 140.2}, {"member": "SiH(GeH₃)₂–GeH₃", "ωB97M-V": 138.2, "PBE0-D3(BJ)": 122.1, "LC-ωPBE-D3(BJ)": 159.1, "ωB97M-V in C-PCM": 149.9}, {"member": "Si(GeH₃)₃–GeH₃", "ωB97M-V": 148.0, "PBE0-D3(BJ)": 134.5, "r²SCAN-D4": 100.1, "LC-ωPBE-D3(BJ)": 172.2, "ωB97M-V in C-PCM": 156.3}]}]}